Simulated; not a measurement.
{"series": "Adsorption of Mo(CO)6 on hydroxylated HfO₂, beyond DFT", "what_changes": "its form and face", "about": "These values are gathered from the members' own records, and the series may have further members that aren't given here. A pair of members is compared in the methods that have both. The methods disagree on it if two put it in opposite orders, each by more than any stated margin, and it's otherwise too close to tell if one is within that margin. Signs are counted likewise. A percentage is null where the mean size is within the margin. Agreement between methods doesn't show that they're right.", "quantities": [{"quantity": "adsorption energy, in eV", "methods_and_checks": ["Plane-wave PAW DFT, with one adsorbate in a periodic slab's cell. A learned potential proposed the poses, r²SCAN+rVV10 relaxed the best, and the other functionals took its lowest structure, which they relaxed again on metals and left as it was elsewhere, so another form may be lower in them. Each value is for the lowest structure found in which the adsorbate stays whole, counted from the clean slab and the free adsorbate, and is negative for binding. A member that reacted in every start, or in effect in its lowest structure, is missing. Reactions weren't searched for and no barrier was calculated, so a member with no remark on a lower product may be only metastable too. Members can also differ in their cell, as each one's coverage shows, and unlike surfaces in their slab's thickness and in how fully they're ended. The methods beyond DFT are single points on r²SCAN+rVV10's structures. The RPA takes the whole slab and PBEsol's orbitals, and rSE adds renormalised single excitations. A CCSD(T)-corrected value is RPA+rSE's on the slab, or failing that r²SCAN+rVV10's, plus CCSD(T)'s difference from it on a capped cluster."], "members": [{"member": "hydroxylated monoclinic HfO₂(-111), with 2.3 terminal OH and 2.3 bridging OH per nm²", "note": "0.8 per nm²; O bonded to the surface's Hf at 2.22 Å, hydrogen-bonded, with 1 O–H bond of the slab opened; in r²SCAN+rVV10 its class is unchecked against measurements; in RPA+rSE its class is unchecked against measurements", "RPA+rSE": -1.01, "RPA": -0.68, "r²SCAN+rVV10": -1.2, "rev-vdW-DF2": -0.75, "RPBE-D3": -0.38, "HSE06-D3": -1.21, "ωB97M-V": -0.97}, {"member": "hydroxylated monoclinic HfO₂(001), with 7.6 bridging OH per nm²", "note": "0.9 per nm²; O partly bonded to the surface's Hf at 3.04 Å, hydrogen-bonded; in r²SCAN+rVV10 its class is unchecked against measurements; in RPA+rSE its class is unchecked against measurements", "RPA+rSE": -0.71, "RPA": -0.54, "r²SCAN+rVV10": -0.74, "rev-vdW-DF2": -0.53, "RPBE-D3": -0.63, "HSE06-D3": -0.84, "ωB97M-V": -0.79}, {"member": "amorphous HfO₂ with 6.7 OH per nm²", "note": "0.8 per nm²; hydrogen-bonded, reaching below the outermost atoms; in r²SCAN+rVV10 its class is unchecked against measurements; in RPA+rSE its class is unchecked against measurements", "RPA+rSE": -0.73, "RPA": -0.58, "r²SCAN+rVV10": -0.75, "rev-vdW-DF2": -0.57, "RPBE-D3": -0.73, "HSE06-D3": -0.98, "ωB97M-V": -0.81}], "agreement": {"margin": 0.05, "all methods": {"on_each_member's_sign": {"agree": 3, "disagree": 0}, "on_each_pair's_order": {"agree": 0, "disagree": 2, "too_close_to_tell": 1}}, "RPA against RPA+rSE": {"on_each_member's_sign": {"agree": 3, "disagree": 0}, "on_each_pair's_order": {"agree": 2, "disagree": 0, "too_close_to_tell": 1}, "mean_difference": 0.217, "mean_absolute_difference_as_percent_of_the_mean_size": 26.5, "mean_absolute_difference_in_changes_between_members_as_percent_of_their_mean_size": 60.0}, "r²SCAN+rVV10 against RPA+rSE": {"on_each_member's_sign": {"agree": 3, "disagree": 0}, "on_each_pair's_order": {"agree": 2, "disagree": 0, "too_close_to_tell": 1}, "mean_difference": -0.08, "mean_absolute_difference_as_percent_of_the_mean_size": 9.8, "mean_absolute_difference_in_changes_between_members_as_percent_of_their_mean_size": 56.7}, "rev-vdW-DF2 against RPA+rSE": {"on_each_member's_sign": {"agree": 3, "disagree": 0}, "on_each_pair's_order": {"agree": 2, "disagree": 0, "too_close_to_tell": 1}, "mean_difference": 0.2, "mean_absolute_difference_as_percent_of_the_mean_size": 24.5, "mean_absolute_difference_in_changes_between_members_as_percent_of_their_mean_size": 33.3}, "RPBE-D3 against RPA+rSE": {"on_each_member's_sign": {"agree": 3, "disagree": 0}, "on_each_pair's_order": {"agree": 0, "disagree": 2, "too_close_to_tell": 1}, "mean_difference": 0.237, "mean_absolute_difference_as_percent_of_the_mean_size": 29.0, "mean_absolute_difference_in_changes_between_members_as_percent_of_their_mean_size": 210.0}, "HSE06-D3 against RPA+rSE": {"on_each_member's_sign": {"agree": 3, "disagree": 0}, "on_each_pair's_order": {"agree": 2, "disagree": 0, "too_close_to_tell": 1}, "mean_difference": -0.193, "mean_absolute_difference_as_percent_of_the_mean_size": 23.7, "mean_absolute_difference_in_changes_between_members_as_percent_of_their_mean_size": 40.0}, "ωB97M-V against RPA+rSE": {"on_each_member's_sign": {"agree": 3, "disagree": 0}, "on_each_pair's_order": {"agree": 2, "disagree": 0, "too_close_to_tell": 1}, "mean_difference": -0.04, "mean_absolute_difference_as_percent_of_the_mean_size": 8.2, "mean_absolute_difference_in_changes_between_members_as_percent_of_their_mean_size": 40.0}}}]}